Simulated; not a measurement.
{"material": "P6₃/mmc Zn(0001) on Pnnm In₄Te₃(010)", "family": "metals on semiconductors and insulators", "design": {"substrate": "In4Te3", "film": "Zn", "fit": 1}, "method": "One abrupt interface between two stoichiometric slabs in vacuum, at 0 K, with the film strained to the substrate. Indices are on the axes of each space group's standard setting. Each crystal was relaxed beforehand in r²SCAN+rVV10 in VASP. The learned potential PET-MAD ranked its faces and endings, and with D3 chose the arrangement, and but for magnetic metals and some other magnets set the film's thinning and inner displacements and each slab's far face, which DFT holds as they are. r²SCAN+rVV10 in our DFT code (PAW, 480 eV, dipole correction) relaxed up to 6 Å on each side of the interface, and the same atoms of each slab alone, for up to three pairs of endings. The values are those of the pair with the highest work of separation less the cost of its two cuts, which is the potential's less what the bare slabs gain in DFT. Band edges are those of the unstrained bulk crystals in HSE06, plus any spin–orbit shift from r²SCAN in VASP, lined up by the atoms' potentials in each slab's middle, and followed to the interface along any field there.", "check_against_measurements": {"summary": "The barriers were compared with published measurements on 249 pairs, whatever face was measured and with a pair's two barriers related by its measured gap, and were 0.45 eV off for electrons and 0.53 for holes (root mean square), with the largest misses on wide gaps. Their differences between two substrates under one metal beat predicting none, though for electrons only narrowly without the gaps of over 5 eV, but those between two metals on one substrate didn't: they were 0.44 eV off against 0.38, though 70% of those measured at 0.2 eV or more had the right sign. The works were compared with those of 62 pairs, mostly from liquid drops on ceramics or glass and then raised by 28% (the median by which the solid metals' calculated surface energies exceed their liquids' measured surface tensions), and were 0.76 J/m² too high on average, most of all on nitrides, SiC and diamond, and their differences were worse than predicting none (1.04 against 0.54 J/m²). The dipole is unchecked. Where two metals' barriers were calculated to differ by 0.65 eV or more, the measured difference was typically a third of that, so a ranking of metals is the calculation's, and may not hold in real contacts. The 25 electron barriers that were calculated at 0.6 eV or less, with 1.5 eV or more for holes, were 0.5 eV too low on average. About a fifth of the library was added after this comparison: most of its magnets, ordered alloys and semimetals, every crystal of over 24 atoms, and those with Pr, Nd or a noble gas. Eleven electron barriers with those metals, seven of them Cr's, were then 0.77 eV off, or 0.43 without Cr on BN, which was 2.2 eV too low. Three more were stopped unfinished.", "properties": {"electron barrier": {"bar": "missed, with an error in a change of substrate of 0.63 eV, against a bar of 0.40 and 1.31 for predicting no change", "least_change_taken_as_resolved": "0.65 eV"}, "hole barrier": {"bar": "missed, with an error in a change of substrate of 0.80 eV, against a bar of 0.40 and 1.71 for predicting no change", "least_change_taken_as_resolved": "0.8 eV"}}, "failed": {"a barrier's change between two metals on one substrate": "an error of 0.44 eV, against a bar of 0.40 and 0.38 for predicting no change", "work of separation": "an error in a change of 1.04 J/m², against a bar of 0.45 and 0.54 for predicting no change"}}, "warnings": ["Only those faces of In₄Te₃ that have small cells were tried, so it may have one of lower energy.", "Nothing tests how far the two crystals would react in time, or whether this interface could be grown. Other faces, endings or oxygen contents can give very different values."], "caution": "Some of these results are doubtful; see the notes after them.", "substrate": {"formula": "In4Te3", "space_group": "Pnnm", "lattice_lengths_A": [12.834, 15.778, 4.45], "face": "(010)", "cells_in_the_ending": 1, "outer_planes_before_relaxing": "InTe, In at 1.8 Å, Te at 2.7 Å", "on_the_relaxed_bare_face": "each element's outermost atom lies at a depth of 0.0 Å for Te and 0.4 Å for In", "hse06_gap_eV": 0.47, "r2scan_rvv10_gap_without_spin_orbit_coupling_eV": 0.36, "spin_orbit_coupling_included": true, "bare_ionisation_energy_eV": 4.57, "bare_electron_affinity_eV": 4.1}, "film": {"formula": "Zn", "space_group": "P6_3/mmc", "lattice_lengths_A": [2.628, 2.628, 4.727], "face": "(0001)", "cells_in_the_ending": 1, "outer_planes_before_relaxing": "Zn, Zn at 2.4 Å", "note": "The lattice lengths are the unstrained crystal's, and the bare levels the strained film's.", "bare_work_function_eV": 4.14}, "fit": "10 cells of Zn(0001) on 1 of In₄Te₃(010), with [1-100] along [001], in 57.1 Å² and 92 atoms; the film is strained by −2.2% and −2.3% in the plane and +5.1% along its normal", "values": {"electron_barrier_eV": 0.08, "hole_barrier_eV": 0.38, "work_of_separation_J_per_m2": 0.33, "shortest_distance_across_A": 2.81, "interface_dipole_eV": -0.05}, "standard_errors": {"electron_barrier_eV": 0.2, "hole_barrier_eV": 0.2, "interface_dipole_eV": 0.2}, "definitions": {"electron_barrier_eV": "The substrate's conduction edge less the Fermi level.", "hole_barrier_eV": "The Fermi level less the substrate's valence edge.", "work_of_separation_J_per_m2": "The energy to part the interface into two relaxed slabs, with the film still strained.", "shortest_distance_across_A": "The shortest distance between an atom of the substrate and one of the film.", "interface_dipole_eV": "How far joining raises the film's levels against the substrate's, from where a common vacuum level puts them.", "standard_errors": "Rough allowances for tied endings, a field in a slab, charge in r²SCAN's bands or a semimetal's gap on the k-mesh. They aren't statistical, and leave out the method's own error."}, "search": ["the learned potential PET-MAD, with D3's dispersion, relaxed 32 placings, and has a work of separation of 0.43 J/m² for this one", "In₄Te₃ ends, before relaxing and in one cell of its face, in InTe, In at 1.8 Å, Te at 2.7 Å", "Zn ends, before relaxing and in one cell of its face, in Zn, Zn at 2.4 Å"], "other_endings": [], "bonding": "shortest distance across 2.81 Å (Zn–In, the film's atom first); contacts within 1.17 times their covalent radii and 0.7 Å of both atoms' shortest: Zn–In 1.8 per nm² at 2.81 Å", "structure": {"cell_A": [[4.45, 0.0, 0.0], [0.0, 12.834, 0.0], [0.0, 0.0, 51.84]], "symbols": "Te In In Te In In Te Te In In Te Te In In In In Te Te In In Te Te In In Te Te In In In In Te Te In In Te Te In In Te In In Te Zn Zn Zn Zn Zn Zn Zn Zn Zn Zn Zn Zn Zn Zn Zn Zn Zn Zn Zn Zn Zn Zn Zn Zn Zn Zn Zn Zn Zn Zn Zn Zn Zn Zn Zn Zn Zn Zn Zn Zn Zn Zn Zn Zn Zn Zn Zn Zn Zn Zn", "substrate_atoms": 42, "positions_from_the_learned_potential_A": [[4.45, 8.24, 6.64], [4.45, 11.35, 7.06], [2.22, 8.19, 8.4], [2.22, 10.95, 9.42], [2.23, 6.76, 10.79], [4.45, 10.9, 11.39], [2.23, 1.77, 11.19], [0.01, 8.15, 12.16], [2.22, 4.37, 12.31], [0.01, 0.58, 12.66], [0.0, 4.62, 14.18], [2.22, 10.92, 14.5], [2.22, 7.76, 14.57], [0.0, 1.87, 15.12], [0.0, 10.96, 16.28], [2.22, 5.08, 16.84], [2.22, 1.91, 16.91], [0.0, 8.21, 17.22], [0.0, 12.51, 18.6], [2.22, 8.41, 19.09], [0.0, 4.66, 19.26], [2.22, 11.08, 20.04], [0.0, 1.99, 20.2], [2.22, 6.1, 20.69], [2.22, 1.8, 22.07], [0.0, 8.33, 22.38], [0.0, 11.5, 22.46], [2.22, 4.54, 23.01], [2.22, 8.29, 24.17], [0.0, 1.34, 24.73], [0.0, 4.51, 24.8], [2.22, 11.04, 25.11], [2.22, 6.98, 26.65], [4.45, 10.75, 26.95], [2.23, 1.82, 27.14], [4.45, 8.2, 28.12], [2.22, 4.54, 28.1], [0.01, 0.34, 28.38], [4.44, 4.61, 30.09], [0.02, 1.78, 30.74], [2.22, 4.78, 32.57], [2.25, 1.54, 32.52], [4.25, 1.43, 45.2], [0.54, 0.14, 42.73], [4.25, 1.43, 40.31], [0.53, 0.16, 37.97], [4.35, 1.44, 35.53], [4.25, 3.99, 45.2], [0.54, 2.71, 42.73], [4.25, 4.0, 40.31], [0.53, 2.72, 37.99], [4.3, 4.0, 35.42], [2.02, 2.71, 45.2], [2.77, 1.43, 42.73], [2.03, 2.72, 40.31], [2.72, 1.43, 37.59], [2.08, 2.74, 35.19], [4.25, 6.56, 45.2], [0.54, 5.28, 42.73], [4.25, 6.57, 40.31], [0.56, 5.27, 37.79], [4.29, 6.59, 35.35], [2.02, 5.28, 45.2], [2.77, 3.99, 42.73], [2.03, 5.28, 40.31], [2.77, 3.99, 37.92], [2.06, 5.31, 35.34], [4.25, 9.13, 45.2], [0.54, 7.84, 42.73], [4.25, 9.14, 40.31], [0.56, 7.85, 37.92], [4.28, 9.15, 35.42], [2.02, 7.84, 45.2], [2.77, 6.56, 42.73], [2.03, 7.85, 40.31], [2.79, 6.56, 37.82], [2.05, 7.87, 35.37], [4.25, 11.69, 45.2], [0.54, 10.41, 42.73], [4.25, 11.7, 40.31], [0.56, 10.43, 37.81], [4.29, 11.73, 35.44], [2.02, 10.41, 45.2], [2.77, 9.13, 42.73], [2.03, 10.42, 40.31], [2.78, 9.13, 37.87], [2.06, 10.44, 35.38], [2.02, 0.14, 45.2], [2.77, 11.69, 42.73], [2.03, 0.15, 40.31], [2.77, 11.72, 37.95], [2.07, 0.13, 35.07]], "relaxed_positions_A": [[4.45, 8.24, 6.64], [4.45, 11.35, 7.06], [2.22, 8.19, 8.4], [2.22, 10.95, 9.42], [2.23, 6.76, 10.79], [4.45, 10.9, 11.39], [2.23, 1.77, 11.19], [0.01, 8.15, 12.16], [2.22, 4.37, 12.31], [0.01, 0.58, 12.66], [0.0, 4.62, 14.18], [2.22, 10.92, 14.5], [2.22, 7.76, 14.57], [0.0, 1.87, 15.12], [0.0, 10.96, 16.28], [2.22, 5.08, 16.84], [2.22, 1.91, 16.91], [0.0, 8.21, 17.22], [0.0, 12.51, 18.6], [2.22, 8.41, 19.09], [0.0, 4.66, 19.26], [2.22, 11.08, 20.04], [0.0, 1.99, 20.2], [2.22, 6.1, 20.69], [2.22, 1.8, 22.07], [0.0, 8.33, 22.38], [0.0, 11.5, 22.46], [2.22, 4.54, 23.01], [2.22, 8.29, 24.17], [0.0, 1.34, 24.73], [0.0, 4.51, 24.8], [2.22, 11.04, 25.11], [2.22, 6.99, 26.66], [4.45, 10.76, 26.94], [2.22, 1.86, 27.13], [4.45, 8.23, 28.13], [2.22, 4.57, 28.12], [-0.0, 0.36, 28.36], [4.44, 4.59, 30.09], [-0.01, 1.77, 30.73], [2.21, 4.69, 32.57], [2.21, 1.53, 32.49], [4.26, 1.44, 45.23], [0.56, 0.16, 42.75], [4.26, 1.45, 40.33], [0.57, 0.16, 37.94], [4.3, 1.44, 35.55], [4.26, 4.01, 45.23], [0.56, 2.72, 42.75], [4.26, 4.01, 40.33], [0.57, 2.73, 37.94], [4.29, 4.01, 35.43], [2.04, 2.72, 45.23], [2.78, 1.44, 42.75], [2.04, 2.73, 40.33], [2.77, 1.44, 37.8], [2.06, 2.73, 35.3], [4.26, 6.57, 45.23], [0.56, 5.29, 42.75], [4.26, 6.58, 40.33], [0.58, 5.3, 37.85], [4.28, 6.6, 35.38], [2.04, 5.29, 45.23], [2.78, 4.01, 42.75], [2.04, 5.3, 40.33], [2.79, 4.02, 37.92], [2.06, 5.32, 35.3], [4.26, 9.14, 45.23], [0.56, 7.86, 42.75], [4.26, 9.15, 40.33], [0.57, 7.87, 37.89], [4.28, 9.16, 35.4], [2.04, 7.86, 45.23], [2.78, 6.57, 42.75], [2.04, 7.86, 40.33], [2.8, 6.58, 37.88], [2.06, 7.88, 35.38], [4.26, 11.71, 45.23], [0.56, 10.42, 42.75], [4.26, 11.72, 40.33], [0.57, 10.43, 37.88], [4.28, 11.72, 35.38], [2.04, 10.42, 45.23], [2.78, 9.14, 42.75], [2.04, 10.43, 40.33], [2.8, 9.15, 37.88], [2.06, 10.44, 35.37], [2.04, 0.16, 45.23], [2.78, 11.71, 42.75], [2.04, 0.16, 40.33], [2.79, 11.72, 37.93], [2.06, 0.15, 35.2]], "largest_force_eV_per_A": 0.025}, "notes_on_the_results": {"known_limit": "Against measurements of liquid metals on crystals with a gap, this method's works of separation did worse than predicting no change. They are those of ideal, clean faces, and can be many times the measured ones, above all on diamond, SiC and nitrides. ", "warnings": ["The Fermi level has reached r²SCAN's own conduction band, whose carriers hold it back, so the barriers are less sure. The edges are read just behind the relaxed atoms."]}, "run_times": ["structure search with the learned potential PET-MAD and D3 (92 atoms): 171 s on 16 vCPUs (AMD EPYC).", "r²SCAN+rVV10 potentials and edges of a bulk crystal in our DFT code (28 atoms): 22 s on 16 vCPUs (Intel Xeon).", "HSE06 band edges of a bulk crystal in our DFT code (28 atoms): 15 s on 60 vCPUs (AMD EPYC).", "r²SCAN+rVV10 relaxation of a slab in our DFT code, 3 runs (42 to 92 atoms): 47 to 386 s each on 16 vCPUs (AMD EPYC, Intel Xeon).", "r²SCAN+rVV10 single point of a slab in our DFT code (92 atoms): 346 s on 60 vCPUs (Intel Xeon).", "r²SCAN+rVV10 single point of a slab in our DFT code, 2 runs (42 to 50 atoms): 53 to 180 s each on 16 vCPUs (AMD EPYC, Intel Xeon)."]}